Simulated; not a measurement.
{"formula": "V6Au", "space_group": "R-3", "property": "Bader charges", "method": {"name": "r²SCAN, with Bader's analysis of the density", "program": "our DFT code", "known_error": "In our tests on over 100 crystals, our DFT code's and VASP's mean charges of an element differed by 0.01 e in the median, and by about 0.3 e at most, in perchlorates, where our DFT code's match a calculation with all the electrons."}, "notes": ["A Bader charge is not an oxidation state: in a salt it's usually smaller, and in an alloy it also counts how the atoms share the space.", "Our own script averages the atoms' charges, and gives any maximum of the density on a bond between two like atoms of a non-metal or metalloid to those atoms.", "Electrons between the atoms, as in an electride, count as an atom's unless the density has a maximum there.", "The values leave out spin–orbit coupling."], "values": {"mean_charges_e": {"V": 0.23, "Au": -1.38}, "mean_basin_volumes_Å3": {"V": 12.6, "Au": 21.0}}, "structure": {"cell": {"a": 11.218, "c": 2.658}, "sites": [["V", "18f", 0.0513, 0.2484, 0.6487], ["Au", "3a", 0, 0, 0]], "relaxed_in": "r²SCAN", "starting_structure": "a guess, made by putting other elements into another crystal's structure, and relaxing or resizing it with learned potentials"}, "ground_state": {"method": "r²SCAN", "program": "our DFT code", "energy_above_hull_meV_per_atom": 17, "magnetic_order": "none"}, "run_times": {"this_property": ["Our DFT code, r²SCAN single point with Bader charges (7 atoms, 1,000 k-points): 44 s on 4 vCPUs (AMD EPYC)."]}}